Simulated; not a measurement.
{"series": "Adsorption of ammonia and the primary amines, RNH2, on Si(100)-(2×1), with one H on each dimer atom", "what_changes": "the group R", "about": "These values are gathered from the members' own records, and the series may have further members that aren't given here. A pair of members is compared in the methods that have both. The methods disagree on it if two put it in opposite orders, each by more than any stated margin, and it's otherwise too close to tell if one is within that margin. Signs are counted likewise. A percentage is null where the mean size is within the margin. Agreement between methods doesn't show that they're right.", "quantities": [{"quantity": "adsorption energy, in eV", "methods_and_checks": ["Plane-wave PAW DFT, with one adsorbate in a periodic slab's cell. A learned potential proposed the poses, r²SCAN+rVV10 relaxed the best, and the other functionals took its lowest structure, which they relaxed again on metals and left as it was elsewhere, so another form may be lower in them. Each value is for the lowest structure found in which the adsorbate stays whole, counted from the clean slab and the free adsorbate, and is negative for binding. A member that reacted in every start, or in effect in its lowest structure, is missing. Reactions weren't searched for and no barrier was calculated, so a member with no remark on a lower product may be only metastable too. Members can also differ in their cell, as each one's coverage shows, and unlike surfaces in their slab's thickness and in how fully they're ended."], "members": [{"member": "NH3", "note": "0.8 per nm²; no bond to the surface; its class is unchecked against measurements", "r²SCAN+rVV10": -0.26, "rev-vdW-DF2": -0.24, "RPBE-D3": -0.22, "HSE06-D3": -0.27, "ωB97M-V": -0.31}, {"member": "MeNH2", "note": "0.8 per nm²; no bond to the surface; its class is unchecked against measurements", "r²SCAN+rVV10": -0.29, "rev-vdW-DF2": -0.27, "RPBE-D3": -0.26, "HSE06-D3": -0.29, "ωB97M-V": -0.34}, {"member": "EtNH2", "note": "0.8 per nm²; no bond to the surface; its class is unchecked against measurements", "r²SCAN+rVV10": -0.32, "rev-vdW-DF2": -0.3, "RPBE-D3": -0.28, "HSE06-D3": -0.35, "ωB97M-V": -0.39}, {"member": "BuNH2", "note": "0.8 per nm²; no bond to the surface; its class is unchecked against measurements", "r²SCAN+rVV10": -0.38, "rev-vdW-DF2": -0.37, "RPBE-D3": -0.35, "HSE06-D3": -0.42, "ωB97M-V": -0.47}, {"member": "tBuNH2", "note": "0.8 per nm²; no bond to the surface; its class is unchecked against measurements", "r²SCAN+rVV10": -0.32, "rev-vdW-DF2": -0.3, "RPBE-D3": -0.29, "HSE06-D3": -0.35, "ωB97M-V": -0.39}, {"member": "aniline", "note": "0.8 per nm²; no bond to the surface; its class is unchecked against measurements", "r²SCAN+rVV10": -0.38, "rev-vdW-DF2": -0.37, "RPBE-D3": -0.37, "HSE06-D3": -0.45, "ωB97M-V": -0.46}], "agreement": {"margin": 0.05, "all methods": {"on_each_member's_sign": {"agree": 6, "disagree": 0}, "on_each_pair's_order": {"agree": 10, "disagree": 0, "too_close_to_tell": 5}}, "rev-vdW-DF2 against r²SCAN+rVV10": {"on_each_member's_sign": {"agree": 6, "disagree": 0}, "on_each_pair's_order": {"agree": 10, "disagree": 0, "too_close_to_tell": 5}, "mean_difference": 0.0167, "mean_absolute_difference_as_percent_of_the_mean_size": 5.1, "mean_absolute_difference_in_changes_between_members_as_percent_of_their_mean_size": 9.2}, "RPBE-D3 against r²SCAN+rVV10": {"on_each_member's_sign": {"agree": 6, "disagree": 0}, "on_each_pair's_order": {"agree": 10, "disagree": 0, "too_close_to_tell": 5}, "mean_difference": 0.03, "mean_absolute_difference_as_percent_of_the_mean_size": 9.2, "mean_absolute_difference_in_changes_between_members_as_percent_of_their_mean_size": 20.7}, "HSE06-D3 against r²SCAN+rVV10": {"on_each_member's_sign": {"agree": 6, "disagree": 0}, "on_each_pair's_order": {"agree": 10, "disagree": 0, "too_close_to_tell": 5}, "mean_difference": -0.03, "mean_absolute_difference_as_percent_of_the_mean_size": 9.2, "mean_absolute_difference_in_changes_between_members_as_percent_of_their_mean_size": 50.6}, "ωB97M-V against r²SCAN+rVV10": {"on_each_member's_sign": {"agree": 6, "disagree": 0}, "on_each_pair's_order": {"agree": 10, "disagree": 0, "too_close_to_tell": 5}, "mean_difference": -0.0683, "mean_absolute_difference_as_percent_of_the_mean_size": 21.0, "mean_absolute_difference_in_changes_between_members_as_percent_of_their_mean_size": 33.3}}}]}